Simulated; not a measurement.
{"property": "cleavage with guests", "host": "AlN", "host_structure": "wurtzite", "plane": "(1 0 -1 0)", "guest": "Te on N sites", "coverage": "1.62 per nm², which is 1 in 4 of the plane's own cells", "series": ["The cleavage of wurtzite AlN on (1 0 -1 0), with guests on N sites, 1 in 4 cells", "The cleavage of wurtzite AlN on (1 0 -1 0), with Te on N sites"], "definition": "The guests lie in an ordered sheet at the cut. The work of separation is the energy to part the crystal at a cut, per unit area, and so is the sum of the two new faces' energies. The rigid one moves the two sides apart with no atom relaxed, and the traction is its slope with the opening. The relaxed work's change for each guest is the guest's energy on the new face less that in the crystal, which is the segregation energy in Rice and Wang's theory of embrittlement. A negative one weakens the crystal. The number of guests is fixed, as in a fast fracture, and every cell is neutral. The relaxed work takes them from their lowest form in the crystal to their lowest on a face, and the rigid one parts the crystal as it has relaxed around them. The rigid values are those of one cut. The cut one layer further along, or one that leaves the guests on the other half, can be weaker. Other defects of the same atoms in the crystal, such as an interstitial guest beside a vacancy, weren't searched, and may be lower. The z axis is the plane's normal, so a slab's upper face is (1 0 -1 0).", "method": "r²SCAN in VASP 6.6.1 (a patched build), on 64 sites that are 10.8 Å thick, in a cell of 7.96 × 7.96 Å at 77°, with about 12.5 Å of vacuum once they're apart. The learned potential PET-MAD ranked the plane's cuts, of which r²SCAN's lowest was taken, and searched the clean faces for a reconstruction in this cell. It then relaxed the guest from the faces' outermost N sites, and from each sort of N site in the crystal, in 58 relaxations. r²SCAN relaxed the lowest forms, and every value and structure here is DFT's. In the crystal the plane's lattice and the cell's lean were held, and its height relaxed on the coarser mesh, so the traction at no opening isn't quite zero. Moments were tried with the guest in the crystal and on a face. Proposed forms in which a layer peels off were left out, since in a metastable crystal they begin another phase. So were clean faces on which the search's heat or hard shakes had put an atom on another element's site, or sunk one metal below another, which takes diffusion. The slab's middle, with 16 of its atoms, was held as in the crystal. The rest was relaxed on 8 k-points, and the energy is on 25 k-points, with Gaussian smearing of 0.1 eV and, where its faces differ, a dipole correction. A relaxation had that only if the slab has a gap and its two vacuum levels differ by over 1 eV. The closed cell has the same points in the plane, and its cut was opened by lengthening its third vector, with fewer points along that as it opens. All values are from plane waves to 600 eV and the PAW datasets Al, N_GW_new and Te (but Te_GW in HSE06). Stresses were corrected for the basis's Pulay stress. Moments, parallel on each face, were tried on the atoms that lose bonds, in the rigid cut and in any low slab with a gap under 0.6 eV. A magnetic state is given if it's over 4 meV lower, so where moments are just setting in, a traction can be too high by a few per cent of the peak. PBEsol and r²SCAN+rVV10 repeated the key energies, and the traction at r²SCAN's peak, as single points on its structures, strained to their own lattices, but for r²SCAN+rVV10, which is on r²SCAN's. HSE06 repeated the relaxed work on the unstrained structures and 4 k-points, with r²SCAN's change to the finer mesh added. The other functionals had the starting moments of r²SCAN's magnetic states, and tried no others. Bader's charges are from critic2. Neighbours are listed out to 2.30 Å, or to 1.22 times the nearest one's distance if that is more, and gaps are those on the k-mesh. There is no spin–orbit coupling, zero-point motion or temperature.", "known_errors": "Values of this sort haven't been checked against measurements. In a few tests, a finer k-mesh, a thicker slab or single points in a second code, our DFT code, moved a guest's change in the relaxed work by about 0.01 eV, or under 1% of its cell's work. A harder search of 9 random cases moved none by over 0.01 eV. Those forms are included, but a face, or a guest on a site, may have a lower one too. The changes in the rigid work and the traction depend far more on the guest's form, and on how it lies to the cut: with N in AlN, two equally low forms give the first as 0.0 and −1.0 eV. ", "doubts": ["Some of these results are doubtful; see the notes after them."], "change_in_the_relaxed_work_eV_per_guest": {"r2SCAN": -7.99, "PBEsol": -7.29, "r2SCAN+rVV10": -7.97, "HSE06": -7.79}, "agreement_on_that_change": "The methods agree on the sign. They span 0.7 eV, or 9% of their mean size.", "change_in_the_relaxed_work_percent": {"r2SCAN": -42.7, "PBEsol": -40.1, "r2SCAN+rVV10": -39.4, "HSE06": -43.2}, "change_in_the_rigid_work_eV_per_guest": {"r2SCAN": -4.99, "PBEsol": -4.68, "r2SCAN+rVV10": -4.97}, "change_in_the_peak_traction_percent": {"r2SCAN": -14.7, "PBEsol": -15.1, "r2SCAN+rVV10": -14.4}, "agreement_on_the_traction's_change": "The methods agree on the sign. They span 0.7 percentage points, or 5% of their mean size.", "relaxed_work_of_separation_J_per_m2": {"with_guests": {"r2SCAN": 2.77, "PBEsol": 2.81, "r2SCAN+rVV10": 3.17, "HSE06": 2.65}, "clean": {"r2SCAN": 4.84, "PBEsol": 4.69, "r2SCAN+rVV10": 5.24, "HSE06": 4.67}}, "peak_traction_GPa": {"with_guests": {"r2SCAN": 38.0, "PBEsol": 35.8, "r2SCAN+rVV10": 38.8}, "clean": {"r2SCAN": 44.5, "PBEsol": 42.1, "r2SCAN+rVV10": 45.3}}, "cut": {"bonds_broken_in_the_cell": "8 Al–N of 1.89 Å", "outermost_atoms": "4 Al + 4 N on both faces", "gap_between_its_atomic_planes_ang": 1.79}, "perfect_crystal_r2SCAN": {"space_group": "P6_3mc (186)", "conventional_cell_to_which_the_indices_refer": {"a_ang": 3.105, "c_ang": 4.975, "gamma": 120.0}, "gap_eV": 4.93, "atoms": [{"element": "Al", "neighbours_ang": "3 N at 1.887, 1 N at 1.899", "bader_charge_e": 2.41}, {"element": "N", "neighbours_ang": "3 Al at 1.887, 1 Al at 1.899", "bader_charge_e": -2.41}]}, "guest_in_the_crystal_r2SCAN": {"distance_from_the_cut's_middle_ang": 0.78, "neighbours_ang": "2 Al at 2.406, 2 Al at 2.478", "bader_charge_e": -1.54, "moment_muB": 0.0, "expansion_along_the_normal_ang": 0.21, "gap_eV": 0.84, "starts_on_the_coarser_mesh": [{"start": "one of the search's", "energy_eV": 0.42, "distance_from_the_cut's_middle_ang": 0.79, "neighbours_ang": "2 Al at 2.409, 2 Al at 2.476"}, {"start": "a trial of moments on every atom", "ended": "as the one given"}, {"start": "a shake of the best", "energy_eV": 0.0}], "structure": {"cell_ang": [[6.21, -4.975, 0.0], [6.21, 4.975, 0.0], [0.0, 0.0, 10.968]], "atoms_ang": ["Al 0.000 -0.212 1.545", "N 0.000 -2.047 0.941", "Al 1.593 -2.512 1.865", "N 1.584 -4.382 1.854", "Al 1.500 -0.025 3.679", "N 1.587 -1.944 3.677", "Al 3.137 -2.509 4.566", "N 3.119 -4.402 4.562", "Al 3.130 -0.007 6.317", "N 3.117 -1.902 6.373", "Al 4.651 -2.472 7.316", "N 4.596 -4.391 7.266", "Al 4.656 0.122 9.066", "N 4.607 -1.764 9.086", "Al 6.210 -1.835 10.072", "Al 3.097 0.019 0.914", "N 3.102 -1.881 0.891", "Al 4.661 -2.440 1.844", "N 4.565 -4.322 1.906", "Al 4.641 0.009 3.653", "N 4.667 -1.883 3.662", "Al 6.210 -2.469 4.588", "N 6.210 -4.345 4.665", "Al 6.210 -0.008 6.353", "N 6.210 -1.901 6.410", "Al 7.768 -2.472 7.316", "N 7.823 -4.391 7.266", "Al 7.764 0.122 9.066", "N 7.813 -1.764 9.086", "Al 9.270 -2.490 10.063", "N 9.373 -4.374 10.050", "Al 6.210 0.132 0.998", "N 6.210 -1.745 0.979", "Al 7.759 -2.440 1.844", "N 7.854 -4.322 1.906", "Al 7.779 0.009 3.653", "N 7.753 -1.883 3.662", "Al 9.283 -2.509 4.566", "N 9.301 -4.402 4.562", "Al 9.289 -0.007 6.317", "N 9.303 -1.902 6.373", "Al 10.863 -2.505 7.239", "N 10.875 -4.380 7.252", "Al 10.544 -0.165 8.939", "N 10.826 -2.008 9.078", "Al 12.419 -2.466 10.054", "N 12.419 -4.448 10.051", "Al 9.322 0.019 0.914", "N 9.318 -1.881 0.891", "Al 10.826 -2.512 1.865", "N 10.835 -4.382 1.854", "Al 10.919 -0.025 3.679", "N 10.833 -1.944 3.677", "Al 12.419 -2.489 4.550", "N 12.419 -4.392 4.561", "Al 12.419 0.015 6.416", "N 12.419 -1.889 6.374", "Al 13.976 -2.505 7.239", "N 13.963 -4.380 7.252", "Al 14.295 -0.165 8.939", "N 14.013 -2.008 9.078", "Al 15.568 -2.490 10.063", "N 15.466 -4.374 10.050", "Te 6.210 -4.309 10.195"]}}, "guest_on_a_face_r2SCAN": {"face": "upper", "height_over_the_host's_outermost_atom_ang": 1.05, "neighbours_ang": "3 Al at 2.706", "bader_charge_e": -1.38, "moment_muB": 0.0, "slab_gap_eV": 1.03, "ionisation_energy_of_the_highest_filled_level_which_may_be_a_surface_state_eV": {"upper_face": 4.17, "lower_face": 3.56}, "moment_muB_per_cell": 1.0, "starts_on_the_coarser_mesh": [{"start": "one of the search's", "energy_eV": 0.41, "face": "upper", "height_over_the_host's_outermost_atom_ang": 1.1, "neighbours_ang": "2 Al at 2.695, 1 Al at 2.736"}, {"start": "a trial of moments", "ended": "as the one given"}, {"start": "a shake of the best", "energy_eV": 0.0}], "structure": {"cell_ang": [[6.21, -4.975, 0.0], [6.21, 4.975, 0.0], [0.0, 0.0, 21.5]], "atoms_ang": ["Al 0.000 0.865 6.563", "N 0.000 -2.384 6.312", "Al 1.552 -1.793 7.027", "N 1.553 -4.875 7.106", "Al 1.553 -0.030 9.014", "N 1.552 -1.899 8.985", "Al 3.104 -2.476 9.835", "N 3.104 -4.375 9.835", "Al 3.104 0.011 11.628", "N 3.104 -1.887 11.628", "Al 4.665 -2.492 12.510", "N 4.677 -4.395 12.561", "Al 4.591 0.065 14.257", "N 4.604 -1.822 14.272", "Al 6.209 -1.714 15.213", "Al 3.104 0.864 6.565", "N 3.105 -2.383 6.312", "Al 4.656 -1.792 7.029", "N 4.658 -4.875 7.103", "Al 4.659 -0.029 9.019", "N 4.657 -1.900 8.987", "Al 6.209 -2.476 9.835", "N 6.209 -4.375 9.835", "Al 6.209 0.011 11.628", "N 6.209 -1.887 11.628", "Al 7.754 -2.492 12.510", "N 7.741 -4.395 12.561", "Al 7.828 0.065 14.257", "N 7.815 -1.822 14.272", "Al 9.319 -2.582 14.975", "N 9.345 -4.335 15.129", "Al 6.209 0.863 6.568", "N 6.209 -2.382 6.313", "Al 7.762 -1.792 7.029", "N 7.761 -4.875 7.103", "Al 7.760 -0.029 9.019", "N 7.761 -1.900 8.987", "Al 9.314 -2.476 9.835", "N 9.314 -4.375 9.835", "Al 9.314 0.011 11.628", "N 9.314 -1.887 11.628", "Al 10.883 -2.465 12.506", "N 10.867 -4.349 12.461", "Al 10.792 -0.024 14.405", "N 10.923 -1.918 14.355", "Al 12.419 -2.723 15.346", "N 12.419 -4.664 15.119", "Al 9.314 0.864 6.565", "N 9.314 -2.383 6.312", "Al 10.867 -1.793 7.027", "N 10.866 -4.875 7.106", "Al 10.865 -0.030 9.014", "N 10.866 -1.899 8.985", "Al 12.419 -2.476 9.835", "N 12.419 -4.375 9.835", "Al 12.419 0.011 11.628", "N 12.419 -1.887 11.628", "Al 13.955 -2.465 12.506", "N 13.971 -4.349 12.461", "Al 14.046 -0.024 14.405", "N 13.915 -1.918 14.355", "Al 15.519 -2.582 14.975", "N 15.493 -4.335 15.129", "Te 6.209 -4.143 16.394"]}}, "clean_slab_r2SCAN": {"slab_gap_eV": 3.51, "ionisation_energy_of_the_highest_filled_level_which_may_be_a_surface_state_eV": 5.92, "largest_move_from_the_crystal's_sites_ang": 0.91}, "rigid_opening_with_guests_r2SCAN": {"columns": ["opening_ang", "energy_J_per_m2", "traction_GPa", "gap_eV", "largest_moment_muB"], "rows": ["0 | 0.0 | 0.02 | 0.84 | 0.1", "0.25 | 0.504 | 33.0 | 0.64 | 0.1", "0.45 | 1.233 | 38.0 | 0.44 | 0.1", "0.65 | 1.972 | 35.3 | 0.24 | 0.09", "0.9 | 2.767 | 28.0 | 0.0 | 0.08", "1.4 | 3.797 | 14.1 | 0.0 | 0.09", "2.2 | 4.426 | 3.98 | 0.0 | 0.08", "apart | 4.71 | – | 0.0 | 0.07"]}, "rigid_opening_clean_r2SCAN": {"columns": ["opening_ang", "energy_J_per_m2", "traction_GPa", "gap_eV"], "rows": ["0 | 0.0 | 0.0 | 4.93", "0.25 | 0.578 | 38.1 | 4.64", "0.45 | 1.426 | 44.5 | 4.35", "0.65 | 2.302 | 42.3 | 4.01", "0.9 | 3.273 | 35.0 | 3.47", "1.4 | 4.626 | 19.7 | 2.49", "2.2 | 5.569 | 6.28 | 1.83", "apart | 6.005 | – | 1.73"]}, "notes_on_the_results": {"doubts": ["The clean slab's relaxation reaches its held middle, whose bonds changed by up to 1.4% and whose forces reach 0.5 eV/Å. So a thicker slab may give a lower work."]}, "run_times": ["r²SCAN relaxation of the crystal, in VASP (4 atoms): 196 s on 16 vCPUs (AMD EPYC).", "a search of cuts and their faces on the learned potential PET-MAD (16 atoms): 125 s on 16 vCPUs (AMD EPYC).", "r²SCAN relaxation of a slab, in VASP, 2 runs (16 atoms): 266 to 466 s each on 16 vCPUs (AMD EPYC).", "r²SCAN relaxation of a slab, from a shake, in VASP (16 atoms): 495 s on 16 vCPUs (AMD EPYC).", "a search of faces in a wider cell on the learned potential PET-MAD (64 atoms): 728 s on 16 vCPUs (AMD EPYC).", "r²SCAN relaxation of a slab, in VASP, 3 runs (64 atoms): 514 to 3,163 s each on 32 vCPUs (AMD EPYC).", "r²SCAN relaxation of a slab, from a shake, in VASP, 2 runs (64 atoms): 3,099 to 3,745 s each on 32 vCPUs (AMD EPYC, Intel Xeon).", "a search of a guest's sites on the learned potential PET-MAD (64 atoms): 530 s on 16 vCPUs (AMD EPYC).", "r²SCAN single point of the closed cell, in VASP, 5 runs (64 atoms): 88 to 940 s each on 32 vCPUs (AMD EPYC, Intel Xeon).", "r²SCAN single point of a slab, in VASP, 7 runs (64 atoms): 296 to 4,074 s each on 32 vCPUs (AMD EPYC).", "r²SCAN single point of a partly opened cut, in VASP, 16 runs (64 atoms): 334 to 3,369 s each on 32 vCPUs (AMD EPYC, Intel Xeon).", "PBEsol relaxation of the crystal, in VASP (4 atoms): 38 s on 16 vCPUs (AMD EPYC).", "PBEsol single point of the closed cell, in VASP, 2 runs (64 atoms): 258 to 710 s each on 32 vCPUs (AMD EPYC).", "PBEsol single point of a slab, in VASP, 4 runs (64 atoms): 474 to 1,773 s each on 32 vCPUs (AMD EPYC, Intel Xeon).", "PBEsol single point of a partly opened cut, in VASP, 2 runs (64 atoms): 343 to 868 s each on 32 vCPUs (AMD EPYC, Intel Xeon).", "r²SCAN+rVV10 single point of the closed cell, in VASP, 2 runs (64 atoms): 637 to 1,882 s each on 32 vCPUs (AMD EPYC, Intel Xeon).", "r²SCAN+rVV10 single point of a slab, in VASP, 4 runs (64 atoms): 865 to 2,489 s each on 32 vCPUs (AMD EPYC, Intel Xeon).", "r²SCAN+rVV10 single point of a partly opened cut, in VASP, 2 runs (64 atoms): 528 to 1,473 s each on 32 vCPUs (AMD EPYC).", "HSE06 single point of the closed cell, in VASP, 2 runs (64 atoms): 988 to 2,106 s each on 32 vCPUs (AMD EPYC).", "HSE06 single point of a slab, in VASP, 2 runs (64 atoms): 2,573 to 7,285 s each on 32 vCPUs (AMD EPYC).", "r²SCAN relaxation of the crystal with its guest, in VASP, 2 runs (64 atoms): 1,494 to 1,905 s each on 32 vCPUs (AMD EPYC, Intel Xeon).", "r²SCAN relaxation of the crystal with its guest, from a shake, in VASP (64 atoms): 3,321 s on 32 vCPUs (Intel Xeon)."]}